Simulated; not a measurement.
{"material": "P6₃/mmc Sc₂O₂S(0001) on Fm-3m K₂S(111)", "family": "junctions of semiconductors and insulators", "design": {"substrate": "K2S", "film": "Sc2O2S", "fit": 1}, "method": "One abrupt interface between two stoichiometric slabs in vacuum, at 0 K, with the film strained to the substrate. Indices are on the axes of each space group's standard setting. Each crystal was relaxed beforehand in r²SCAN+rVV10 in VASP. The learned potential PET-MAD ranked its faces and endings, and with D3 chose the arrangement, and but for magnetic metals and some other magnets set the film's thinning and inner displacements and each slab's far face, which DFT holds as they are. r²SCAN+rVV10 in our DFT code (PAW, 480 eV, dipole correction) relaxed up to 6 Å on each side of the interface, and the same atoms of each slab alone, for up to three pairs of endings. The values are those of the pair with the highest work of separation less the cost of its two cuts, which is the potential's less what the bare slabs gain in DFT. Band edges are those of the unstrained bulk crystals in HSE06, plus any spin–orbit shift from r²SCAN in VASP, lined up by the atoms' potentials in each slab's middle, and followed to the interface along any field there.", "check_against_measurements": {"summary": "The valence offsets were compared with published measurements on 103 pairs, whatever face was measured, and the conduction offsets on 40, many of them derived from measured gaps. They were 0.91 and 0.93 eV off (root mean square). Half of the valence offsets were within 0.38 eV, but 19 missed by over 1 eV, and the worst by 3.9 eV. Sorted afterwards, those with a face that is said to be made neutral by a partly filled plane, or with a warning of a field, did no better than predicting no change, and those with a gap of over 6 eV were about 1.2 eV off. The work and the dipole are unchecked. About a fifth of the library was added after this comparison: most of its magnets, ordered alloys and semimetals, every crystal of over 24 atoms, and those with Pr, Nd or a noble gas.", "properties": {"valence offset": {"bar": "missed, with a mean error in a change of 0.92 eV, against a bar of 0.35 and 1.76 for predicting no change", "least_change_taken_as_resolved": "0.95 eV"}, "conduction offset": {"bar": "missed, with a mean error in a change of 0.70 eV, against a bar of 0.35 and 1.42 for predicting no change", "least_change_taken_as_resolved": "0.95 eV"}}}, "known_limit": "Our DFT code often warns that a k-mesh, which is shifted off Γ, lacks the crystal's symmetry. For 107 bulk crystals with that warning, the HSE06 gaps were within 0.1 eV of VASP's. Its effect on the slabs is untested.", "warnings": ["Nothing tests how far the two crystals would react in time, or whether this interface could be grown. Other faces, endings or oxygen contents can give very different values."], "substrate": {"formula": "K2S", "space_group": "Fm-3m", "lattice_lengths_A": [7.365, 7.365, 7.365], "face": "(111)", "cells_in_the_ending": 1, "outer_planes_before_relaxing": "K, S at 1.1 Å, K at 2.1 Å", "on_the_relaxed_bare_face": "each element's outermost atom lies at a depth of 0.0 Å for K and 1.0 Å for S", "hse06_gap_eV": 3.36, "r2scan_rvv10_gap_without_spin_orbit_coupling_eV": 2.68, "spin_orbit_coupling_included": false, "bare_ionisation_energy_eV": 3.85, "bare_electron_affinity_eV": 0.5}, "film": {"formula": "Sc2O2S", "space_group": "P6_3/mmc", "lattice_lengths_A": [3.527, 3.527, 12.538], "face": "(0001)", "cells_in_the_ending": 1, "outer_planes_before_relaxing": "O, Sc at 0.5 Å, S at 2.3 Å", "on_the_relaxed_bare_face": "each element's outermost atom lies at a depth of 0.0 Å for O, 0.6 Å for Sc and 2.4 Å for S", "note": "The lattice lengths are the unstrained crystal's, and the bare levels the strained film's.", "hse06_gap_eV": 3.24, "r2scan_rvv10_gap_without_spin_orbit_coupling_eV": 2.39, "spin_orbit_coupling_included": false, "bare_ionisation_energy_eV": 5.99, "bare_electron_affinity_eV": 2.74}, "fit": "9 cells of Sc₂O₂S(0001) on 4 of K₂S(111), with [2-1-10] along [10-1], in 94.0 Å² and 195 atoms; the film is strained by −1.6% and −1.6% in the plane and +1.3% along its normal", "values": {"valence_offset_eV": -0.37, "conduction_offset_eV": -0.48, "work_of_separation_J_per_m2": 0.32, "shortest_distance_across_A": 2.47, "interface_dipole_eV": 1.77, "alignment": "staggered (type II), with the lower conduction edge in Sc₂O₂S and the higher valence edge in K₂S"}, "standard_errors": {}, "definitions": {"valence_offset_eV": "The film's valence edge less the substrate's.", "conduction_offset_eV": "The film's conduction edge less the substrate's.", "work_of_separation_J_per_m2": "The energy to part the interface into two relaxed slabs, with the film still strained.", "shortest_distance_across_A": "The shortest distance between an atom of the substrate and one of the film.", "interface_dipole_eV": "How far joining raises the film's levels against the substrate's, from where a common vacuum level puts them."}, "search": ["the learned potential PET-MAD, with D3's dispersion, relaxed 32 placings, and has a work of separation of 0.45 J/m² for this one", "K₂S ends, before relaxing and in one cell of its face, in K, S at 1.1 Å, K at 2.1 Å", "Sc₂O₂S ends, before relaxing and in one cell of its face, in O, Sc at 0.5 Å, S at 2.3 Å"], "other_endings": [], "bonding": "shortest distance across 2.47 Å (Sc–S, the film's atom first); contacts within 1.17 times their covalent radii and 0.7 Å of both atoms' shortest: Sc–S 1.1 per nm² at 2.47 Å, O–K 3.2 per nm² at 2.72–2.74 Å, Sc–K 1.1 per nm² at 3.32 Å", "structure": {"cell_A": [[10.416, 0.0, 0.0], [-5.208, 9.021, 0.0], [0.0, 0.0, 53.76]], "symbols": "K S K K S K K S K K S K K S K K S K K S K K S K K S K K S K K S K K S K K S K K S K K S K K S K K S K K S K K S K K S K O Sc S Sc O O Sc S Sc O O Sc S Sc O O Sc S Sc O O Sc S Sc O O Sc S Sc O O Sc S Sc O O Sc S Sc O O Sc S Sc O O Sc S Sc O O Sc S Sc O O Sc S Sc O O Sc S Sc O O Sc S Sc O O Sc S Sc O O Sc S Sc O O Sc S Sc O O Sc S Sc O O Sc S Sc O O Sc S Sc O O Sc S Sc O O Sc S Sc O O Sc S Sc O O Sc S Sc O O Sc S Sc O O Sc S Sc O O Sc S Sc O", "substrate_atoms": 60, "positions_from_the_learned_potential_A": [[2.61, 1.51, 7.24], [0.01, 3.01, 8.29], [-2.59, 4.52, 9.37], [-0.0, 3.01, 11.49], [-2.6, 4.51, 12.53], [2.6, 1.5, 13.6], [-2.6, 4.51, 15.72], [2.6, 1.5, 16.79], [0.0, 3.01, 17.85], [2.6, 1.5, 19.98], [0.0, 3.01, 21.04], [-2.6, 4.51, 22.15], [-0.02, 3.0, 24.31], [10.4, 0.01, 25.25], [2.6, 1.5, 26.38], [0.0, 6.02, 7.24], [-2.6, 7.52, 8.29], [0.01, 0.01, 9.37], [-2.61, 7.52, 11.49], [5.21, 9.02, 12.53], [-0.0, 6.01, 13.6], [5.21, 9.02, 15.72], [0.0, 6.01, 16.79], [-2.6, 7.52, 17.85], [0.0, 6.01, 19.98], [-2.6, 7.52, 21.04], [-5.21, 9.02, 22.15], [-2.61, 7.53, 24.3], [7.81, 4.51, 25.24], [-0.02, 6.02, 26.35], [7.82, 1.51, 7.24], [5.21, 3.01, 8.29], [2.61, 4.52, 9.37], [5.2, 3.01, 11.49], [2.6, 4.51, 12.53], [7.81, 1.5, 13.6], [2.6, 4.51, 15.72], [7.81, 1.5, 16.79], [5.21, 3.01, 17.85], [7.81, 1.5, 19.98], [5.21, 3.01, 21.04], [2.61, 4.51, 22.18], [5.21, 3.0, 24.31], [5.21, 0.01, 25.24], [7.81, 1.52, 26.44], [5.21, 6.02, 7.24], [2.61, 7.52, 8.29], [5.22, 0.01, 9.37], [2.6, 7.52, 11.49], [0.0, 9.02, 12.53], [5.21, 6.01, 13.6], [0.0, 9.02, 15.72], [5.21, 6.01, 16.79], [2.6, 7.52, 17.85], [5.21, 6.01, 19.98], [2.6, 7.52, 21.04], [5.21, 0.0, 22.15], [2.6, 7.53, 24.31], [2.6, 4.51, 25.3], [5.21, 6.03, 26.36], [6.0, 2.58, 46.52], [4.27, 1.57, 45.92], [4.27, 3.58, 44.13], [4.27, 1.57, 42.32], [6.0, 2.57, 41.79], [4.27, 1.57, 40.15], [6.01, 2.58, 39.61], [4.27, 3.58, 37.8], [6.01, 2.58, 35.99], [4.27, 1.57, 35.45], [6.0, 2.58, 33.79], [4.27, 1.57, 33.3], [4.26, 3.59, 31.43], [4.29, 1.56, 29.71], [6.03, 2.56, 29.08], [-0.94, 2.58, 46.52], [7.74, 1.57, 45.92], [7.74, 3.58, 44.13], [7.74, 1.57, 42.32], [-0.94, 2.57, 41.79], [7.74, 1.57, 40.15], [-0.94, 2.58, 39.61], [7.74, 3.58, 37.8], [-0.94, 2.58, 35.99], [7.74, 1.57, 35.45], [-0.93, 2.58, 33.8], [7.74, 1.57, 33.31], [7.74, 3.58, 31.49], [7.74, 1.58, 29.8], [-0.96, 2.56, 29.07], [2.53, 2.58, 46.52], [0.79, 1.57, 45.92], [0.8, 3.58, 44.13], [0.8, 1.57, 42.32], [2.53, 2.57, 41.79], [0.8, 1.57, 40.15], [2.54, 2.58, 39.61], [0.8, 3.58, 37.8], [2.54, 2.58, 35.99], [0.8, 1.57, 35.45], [2.53, 2.58, 33.79], [0.8, 1.57, 33.3], [0.81, 3.58, 31.43], [0.78, 1.56, 29.71], [2.54, 2.53, 29.02], [2.53, 8.59, 46.52], [0.79, 7.59, 45.92], [6.0, 0.57, 44.13], [0.8, 7.58, 42.32], [2.53, 8.59, 41.79], [0.8, 7.59, 40.15], [2.54, 8.59, 39.61], [6.01, 0.57, 37.8], [2.54, 8.59, 35.99], [0.8, 7.59, 35.45], [2.53, 8.59, 33.8], [0.8, 7.58, 33.3], [6.0, 0.56, 31.49], [0.8, 7.61, 29.7], [2.54, 8.62, 29.07], [-4.41, 8.59, 46.52], [4.27, 7.59, 45.92], [9.48, 0.57, 44.13], [4.27, 7.58, 42.32], [-4.41, 8.59, 41.79], [4.27, 7.59, 40.15], [-4.41, 8.59, 39.61], [9.48, 0.57, 37.8], [-4.41, 8.59, 35.99], [4.27, 7.59, 35.45], [-4.41, 8.59, 33.8], [4.27, 7.58, 33.3], [9.48, 0.57, 31.49], [4.27, 7.61, 29.7], [-4.4, 8.59, 29.09], [-0.94, 8.59, 46.52], [-2.68, 7.59, 45.92], [2.53, 0.57, 44.13], [-2.68, 7.58, 42.32], [-0.94, 8.59, 41.79], [-2.67, 7.59, 40.15], [-0.94, 8.59, 39.61], [2.54, 0.57, 37.8], [-0.94, 8.59, 35.99], [-2.67, 7.59, 35.45], [-0.94, 8.59, 33.8], [-2.67, 7.59, 33.3], [2.53, 0.58, 31.48], [-2.67, 7.59, 29.73], [-0.95, 8.59, 29.09], [4.27, 5.58, 46.52], [2.53, 4.58, 45.92], [2.53, 6.58, 44.13], [2.53, 4.58, 42.32], [4.27, 5.58, 41.79], [2.54, 4.58, 40.15], [4.27, 5.58, 39.61], [2.54, 6.58, 37.8], [4.27, 5.58, 35.99], [2.54, 4.58, 35.45], [4.27, 5.58, 33.79], [2.53, 4.58, 33.28], [2.53, 6.57, 31.43], [2.53, 4.58, 29.58], [4.31, 5.6, 29.02], [-2.68, 5.58, 46.52], [6.0, 4.58, 45.92], [6.0, 6.58, 44.13], [6.0, 4.58, 42.32], [-2.68, 5.58, 41.79], [6.01, 4.58, 40.15], [-2.67, 5.58, 39.61], [6.01, 6.58, 37.8], [-2.67, 5.58, 35.99], [6.01, 4.58, 35.45], [-2.67, 5.58, 33.8], [6.01, 4.58, 33.3], [6.0, 6.58, 31.48], [6.02, 4.57, 29.71], [-2.68, 5.59, 29.09], [0.8, 5.58, 46.52], [-0.94, 4.58, 45.92], [-0.94, 6.58, 44.13], [-0.94, 4.58, 42.32], [0.8, 5.58, 41.79], [-0.94, 4.58, 40.15], [0.8, 5.58, 39.61], [-0.94, 6.58, 37.8], [0.8, 5.58, 35.99], [-0.94, 4.58, 35.45], [0.8, 5.58, 33.8], [-0.93, 4.58, 33.3], [-0.93, 6.58, 31.47], [-0.96, 4.57, 29.7], [0.76, 5.6, 29.01]], "relaxed_positions_A": [[2.61, 1.51, 7.24], [0.01, 3.01, 8.29], [-2.59, 4.52, 9.37], [-0.0, 3.01, 11.49], [-2.6, 4.51, 12.53], [2.6, 1.5, 13.6], [-2.6, 4.51, 15.72], [2.6, 1.5, 16.79], [0.0, 3.01, 17.85], [2.6, 1.5, 19.98], [0.0, 3.01, 21.04], [-2.61, 4.49, 22.07], [-0.01, 3.02, 24.37], [10.4, 0.01, 25.18], [2.59, 1.17, 26.51], [0.0, 6.02, 7.24], [-2.6, 7.52, 8.29], [0.01, 0.01, 9.37], [-2.61, 7.52, 11.49], [5.21, 9.02, 12.53], [0.0, 6.01, 13.6], [5.21, 9.02, 15.72], [0.0, 6.01, 16.79], [-2.6, 7.52, 17.85], [0.0, 6.01, 19.98], [-2.6, 7.52, 21.04], [-5.23, 9.03, 22.08], [-2.62, 7.53, 24.11], [7.8, 4.51, 25.17], [-0.32, 6.21, 26.47], [7.82, 1.51, 7.24], [5.21, 3.01, 8.29], [2.61, 4.52, 9.37], [5.2, 3.01, 11.49], [2.6, 4.51, 12.53], [7.81, 1.5, 13.6], [2.6, 4.51, 15.72], [7.81, 1.5, 16.79], [5.21, 3.01, 17.85], [7.81, 1.5, 19.98], [5.21, 3.01, 21.04], [2.6, 4.51, 22.02], [5.19, 3.02, 24.37], [5.2, 0.02, 25.18], [7.8, 1.51, 26.45], [5.21, 6.02, 7.24], [2.61, 7.52, 8.29], [5.22, 0.01, 9.37], [2.6, 7.52, 11.49], [0.0, 9.02, 12.53], [5.21, 6.01, 13.6], [0.0, 9.02, 15.72], [5.21, 6.01, 16.79], [2.6, 7.52, 17.85], [5.21, 6.01, 19.98], [2.6, 7.52, 21.04], [5.22, 0.01, 22.08], [2.59, 7.52, 24.37], [2.57, 4.54, 26.14], [5.5, 6.2, 26.49], [6.01, 2.57, 46.5], [4.27, 1.56, 45.9], [4.27, 3.57, 44.11], [4.28, 1.56, 42.31], [6.01, 2.57, 41.77], [4.28, 1.57, 40.13], [6.01, 2.57, 39.59], [4.28, 3.57, 37.78], [6.01, 2.57, 35.97], [4.28, 1.57, 35.43], [6.02, 2.56, 33.8], [4.28, 1.58, 33.26], [4.28, 3.57, 31.44], [4.29, 1.57, 29.7], [6.04, 2.55, 29.06], [-0.93, 2.57, 46.5], [7.75, 1.56, 45.9], [7.75, 3.57, 44.11], [7.75, 1.56, 42.31], [-0.93, 2.57, 41.77], [7.75, 1.57, 40.13], [-0.93, 2.57, 39.59], [7.75, 3.57, 37.78], [-0.93, 2.57, 35.97], [7.75, 1.57, 35.43], [-0.94, 2.56, 33.8], [7.75, 1.57, 33.28], [7.75, 3.58, 31.46], [7.75, 1.57, 29.77], [-0.95, 2.55, 29.05], [2.54, 2.57, 46.5], [0.8, 1.56, 45.9], [0.8, 3.57, 44.11], [0.8, 1.56, 42.31], [2.54, 2.57, 41.77], [0.81, 1.57, 40.13], [2.54, 2.57, 39.59], [0.81, 3.57, 37.78], [2.54, 2.57, 35.97], [0.81, 1.57, 35.43], [2.54, 2.57, 33.78], [0.81, 1.58, 33.26], [0.8, 3.57, 31.44], [0.8, 1.57, 29.69], [2.54, 2.47, 28.91], [2.54, 8.58, 46.5], [0.8, 7.58, 45.9], [6.01, 0.56, 44.11], [0.8, 7.58, 42.31], [2.54, 8.58, 41.77], [0.81, 7.58, 40.13], [2.54, 8.58, 39.59], [6.01, 0.56, 37.78], [2.54, 8.58, 35.97], [0.81, 7.58, 35.43], [2.54, 8.59, 33.8], [0.82, 7.57, 33.26], [6.01, 0.56, 31.46], [0.82, 7.58, 29.69], [2.54, 8.61, 29.05], [-4.4, 8.58, 46.5], [4.27, 7.58, 45.9], [9.48, 0.56, 44.11], [4.28, 7.58, 42.31], [-4.41, 8.58, 41.77], [4.28, 7.58, 40.13], [-4.4, 8.58, 39.59], [9.49, 0.56, 37.78], [-4.4, 8.58, 35.97], [4.28, 7.58, 35.43], [-4.4, 8.58, 33.79], [4.26, 7.57, 33.26], [9.49, 0.56, 31.46], [4.27, 7.58, 29.69], [-4.39, 8.57, 29.07], [-0.93, 8.58, 46.5], [-2.67, 7.58, 45.9], [2.54, 0.56, 44.11], [-2.67, 7.58, 42.31], [-0.93, 8.58, 41.77], [-2.67, 7.58, 40.13], [-0.93, 8.58, 39.59], [2.54, 0.56, 37.78], [-0.93, 8.58, 35.97], [-2.67, 7.58, 35.43], [-0.93, 8.58, 33.79], [-2.67, 7.58, 33.27], [2.54, 0.57, 31.45], [-2.67, 7.58, 29.72], [-0.94, 8.58, 29.06], [4.28, 5.58, 46.5], [2.54, 4.57, 45.9], [2.54, 6.58, 44.11], [2.54, 4.57, 42.31], [4.27, 5.57, 41.77], [2.54, 4.57, 40.13], [4.28, 5.57, 39.59], [2.54, 6.58, 37.78], [4.28, 5.57, 35.97], [2.54, 4.57, 35.43], [4.28, 5.57, 33.78], [2.54, 4.57, 33.18], [2.54, 6.58, 31.43], [2.55, 4.57, 28.61], [4.36, 5.62, 28.91], [-2.67, 5.58, 46.5], [6.01, 4.57, 45.9], [6.01, 6.58, 44.11], [6.01, 4.57, 42.31], [-2.67, 5.57, 41.77], [6.01, 4.57, 40.13], [-2.67, 5.57, 39.59], [6.01, 6.58, 37.78], [-2.67, 5.57, 35.97], [6.01, 4.57, 35.43], [-2.67, 5.57, 33.79], [6.0, 4.57, 33.26], [6.01, 6.57, 31.45], [6.01, 4.56, 29.7], [-2.67, 5.59, 29.06], [0.8, 5.58, 46.5], [-0.93, 4.57, 45.9], [-0.93, 6.58, 44.11], [-0.93, 4.57, 42.31], [0.8, 5.57, 41.77], [-0.93, 4.57, 40.13], [0.81, 5.57, 39.59], [-0.93, 6.58, 37.78], [0.81, 5.57, 35.97], [-0.93, 4.57, 35.43], [0.81, 5.57, 33.78], [-0.92, 4.57, 33.26], [-0.92, 6.57, 31.45], [-0.93, 4.56, 29.69], [0.73, 5.62, 28.9]], "largest_force_eV_per_A": 0.037}, "run_times": ["structure search with the learned potential PET-MAD and D3 (195 atoms): 232 s on 16 vCPUs (AMD EPYC).", "r²SCAN+rVV10 potentials and edges of a bulk crystal in our DFT code, 2 runs (3 to 10 atoms): 7 to 11 s each on 16 vCPUs (AMD EPYC, Intel Xeon).", "HSE06 band edges of a bulk crystal in our DFT code, 2 runs (3 to 10 atoms): 8 to 10 s each on 16 vCPUs (AMD EPYC).", "r²SCAN+rVV10 relaxation of a slab in our DFT code, 3 runs (60 to 195 atoms): 44 to 704 s each on 16 vCPUs (AMD EPYC).", "r²SCAN+rVV10 single point of a slab in our DFT code (195 atoms): 368 s on 60 vCPUs (Intel Xeon).", "r²SCAN+rVV10 single point of a slab in our DFT code, 2 runs (60 to 135 atoms): 50 to 151 s each on 16 vCPUs (AMD EPYC)."]}